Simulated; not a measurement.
{"property": "segregation of a dopant, solute or vacancy to a planar fault", "host": "Nb", "host_structure": "bcc", "fault": "top of the slip by 1/2[1 -1 1] on (1 1 0)", "guest": "Si on a site of Nb", "series": ["Guests on sites of Nb at the top of the slip by 1/2[1 -1 1] on (1 1 0) in bcc Nb"], "definition": "A segregation energy is that of the cell with the guest at a site, less that with it at the reference, 10.6 Å from the fault's middle. A negative one means that the fault binds the guest. The crystal has slipped by 0.50 of the vector, where its energy is highest, so a negative one lowers the barrier to slip.", "method": "r²SCAN, with plane waves and PAW, in a fixed periodic cell of 108 sites, in which the faults lie 21 Å apart and the guest 9.3 Å from its images. The learned potential PET-MAD, which knows no charge, relaxed 15 starts, with the guest or its neighbours pushed off each site. r²SCAN relaxed every atom, from each ideal site, keeping each start's symmetry, with each atomic plane's centre held sideways. The plane waves faded out smoothly about a cutoff of 330 eV, with Gaussian smearing of 0.2 eV, and energies are taken to zero width. It was relaxed on 4×3×1 k-points, and its energy is on 7×6×2 (generalised). The DFT code's search for lower electronic states ran on each final structure, on the coarser mesh, and included magnetic ones. PBEsol and RPBE repeated the main sites as single points on r²SCAN's structures, at 300 and 300 eV. The structures were scaled by 0.991 for PBEsol and 1.008 for RPBE, which brings the pure host to that functional's own volume. There is no spin–orbit coupling, and no vibration or temperature. Neighbours are listed out to 3.49 Å, or to 1.22 times the nearest one's distance if that is more.", "known_errors": "These segregation energies haven't been checked against measurements. Wider or longer cells, or denser k-meshes, moved the energies of ten substitutional solutes in nonmagnetic elemental metals by 0.005 eV (5%) on average, and at most by 0.02. Larger cells weren't tried in compounds. A search with three times the starts and no symmetry changed one of 13 cases drawn at random, none of them an interstitial, by over 0.01 eV. That was Ni in TiN, by 0.06, which can leave its site in several directions. A metal's expansion is an estimate, corrected by the finer mesh's stress and a guessed stiffness, and can differ by 0.05 Å from its relaxed structure's.", "segregation_energy_on_the_site_nearest_the_fault's_middle_eV": {"r2SCAN": -0.201, "PBEsol": -0.174, "RPBE": -0.2}, "agreement": "The methods agree on the sign. They span 0.027, or 14% of their mean size.", "sites": [{"height_ang": -1.25, "segregation_energy_eV": {"r2SCAN": -0.201, "PBEsol": -0.174, "RPBE": -0.2}, "r2SCAN": {"without_the_guest": {"neighbours_ang": "4 Nb at 2.861, 2 Nb at 2.868, 2 Nb at 2.882, 2 Nb at 3.304, 2 Nb at 3.310", "bader_charge_e": -0.02}, "neighbours_ang": "1 Nb at 2.732, 1 Nb at 2.740, 1 Nb at 2.746, 1 Nb at 2.759, 1 Nb at 2.834, 1 Nb at 2.840, 1 Nb at 2.860, 1 Nb at 2.866, 1 Nb at 3.115, 1 Nb at 3.120, 1 Nb at 3.227, 1 Nb at 3.262", "move_off_the_site_ang": 0.21, "bader_charge_e": -1.21, "segregation_on_the_coarser_mesh_eV": -0.2}}, {"height_ang": -3.6, "segregation_energy_eV": {"r2SCAN": 0.142, "PBEsol": 0.153, "RPBE": 0.133}, "r2SCAN": {"without_the_guest": {"neighbours_ang": "2 Nb at 2.846, 4 Nb at 2.861, 2 Nb at 2.868, 2 Nb at 3.291, 2 Nb at 3.304, 2 Nb at 3.310", "bader_charge_e": 0.02}, "neighbours_ang": "1 Nb at 2.816, 1 Nb at 2.823, 1 Nb at 2.836, 2 Nb at 2.847, 1 Nb at 2.856, 1 Nb at 2.865, 1 Nb at 2.873, 3 Nb at 3.222, 1 Nb at 3.251, 2 Nb at 3.274", "move_off_the_site_ang": 0.02, "bader_charge_e": -1.17, "segregation_on_the_coarser_mesh_eV": 0.15}}, {"height_ang": -5.91, "segregation_energy_eV": {"r2SCAN": 0.031}, "r2SCAN": {"without_the_guest": {"neighbours_ang": "2 Nb at 2.846, 6 Nb at 2.862, 2 Nb at 3.291, 4 Nb at 3.305", "bader_charge_e": 0.01}, "neighbours_ang": "3 Nb at 2.828, 3 Nb at 2.836, 2 Nb at 2.841, 3 Nb at 3.245, 2 Nb at 3.250, 1 Nb at 3.267", "move_off_the_site_ang": 0.01, "bader_charge_e": -1.19, "segregation_on_the_coarser_mesh_eV": 0.053}}, {"height_ang": -8.25, "segregation_energy_eV": {"r2SCAN": -0.01}, "r2SCAN": {"without_the_guest": {"neighbours_ang": "8 Nb at 2.862, 6 Nb at 3.305", "bader_charge_e": 0.0}, "neighbours_ang": "2 Nb at 2.830, 2 Nb at 2.839, 4 Nb at 2.843, 2 Nb at 3.246, 2 Nb at 3.253, 2 Nb at 3.258", "move_off_the_site_ang": 0.01, "bader_charge_e": -1.19, "segregation_on_the_coarser_mesh_eV": 0.005}}, {"height_ang": -10.59, "role": "the reference", "stands_at_eV": 0.0, "r2SCAN": {"without_the_guest": {"neighbours_ang": "8 Nb at 2.861, 6 Nb at 3.304", "bader_charge_e": 0.0}, "neighbours_ang": "4 Nb at 2.833, 4 Nb at 2.845, 4 Nb at 3.245, 2 Nb at 3.254", "move_off_the_site_ang": 0.0, "bader_charge_e": -1.19}}], "change_in_the_fault's_energy_for_each_percent_of_those_sites_mJ_per_m2": {"about": "It's an estimate for dilute guests spread at random, with no segregation. One part sums the energies on the 6 atomic planes of Nb nearest the fault, and is uncertain by about 1.2, from the reference alone. The other is from the fault's own stress, as each per cent changes the lattice by −0.104%, taken as alike along all axes.", "r2SCAN": -3.1, "its_parts": {"from_the_sites": -1.2, "from_the_lattice": -2.0}}, "relaxation_volume_at_the_reference_from_the_cell's_pressure_r2SCAN_ang3": -5.6, "clean_fault_r2SCAN": {"energy_mJ_per_m2": 670, "expansion_along_the_normal_ang": 0.15, "volume_for_each_site_ang3": 18.16}, "perfect_crystal_r2SCAN": {"space_group": "Im-3m (229)", "unstrained_cell_to_which_the_indices_refer": {"a_ang": 3.304, "b_ang": 3.304, "c_ang": 3.304, "alpha": 90.0, "beta": 90.0, "gamma": 90.0}, "bulk_modulus_at_fixed_shape_and_sites_GPa": 174}, "structures_r2SCAN": {"about": "The atoms are those nearest the guest, in Å from it, with z along the fault's normal.", "cell_ang": [[7.629, -5.395, 0.0], [1.907, 10.79, 0.0], [-1.431, 0.0, 21.181]], "at_a_height_of_-1.25_ang": ["Si 0.000 0.000 0.000", "Nb -0.989 -1.337 -2.168", "Nb 0.885 -2.582 0.243", "Nb 1.000 1.368 -2.160", "Nb -0.870 2.606 0.248", "Nb -2.828 0.072 0.168", "Nb 2.835 -0.043 0.173", "Nb 1.358 0.048 2.517", "Nb -1.366 0.000 2.519", "Nb 1.874 -1.327 -2.105", "Nb -1.860 1.355 -2.107", "Nb -1.902 -2.597 0.230", "Nb 1.907 2.636 0.235", "Nb -0.465 -2.777 2.742", "Nb 0.465 2.806 2.750", "Nb 0.008 0.016 -4.476", "Nb 2.380 -2.692 2.672", "Nb -2.382 2.735 2.678", "Nb -0.021 -4.024 -2.101", "Nb 0.020 4.059 -2.102", "Nb -3.843 -1.327 -2.127", "Nb 3.838 1.363 -2.129", "Nb -3.805 2.712 0.204", "Nb -4.229 0.000 2.679", "Nb -3.328 -2.699 2.724", "Nb 3.342 2.725 2.728", "Nb 0.484 -1.319 4.985", "Nb -0.488 1.350 4.988", "Nb 0.953 -2.670 -4.431", "Nb -0.942 2.700 -4.430"], "at_the_reference": ["Si 0.000 0.000 0.000", "Nb 0.949 1.337 -2.309", "Nb -0.949 -1.337 2.309", "Nb 0.949 1.337 2.311", "Nb -0.949 -1.337 -2.311", "Nb -0.939 2.685 -0.001", "Nb 0.939 -2.685 0.001", "Nb 2.845 0.003 -0.003", "Nb -2.845 -0.003 0.003", "Nb -1.880 1.332 2.284", "Nb 1.880 -1.332 -2.284", "Nb -1.881 1.330 -2.287", "Nb 1.881 -1.330 2.287", "Nb 1.880 2.655 -0.001", "Nb -1.880 -2.655 0.001", "Nb 0.002 0.001 -4.658", "Nb -0.002 -0.001 4.658", "Nb -0.001 4.047 2.329", "Nb 0.001 4.046 -2.331", "Nb -0.001 -4.046 2.331", "Nb 0.001 -4.047 -2.329", "Nb 3.818 1.347 2.328", "Nb -3.818 -1.347 -2.328", "Nb 3.818 1.349 -2.329", "Nb -3.818 -1.349 2.329", "Nb 3.815 -2.697 0.000"]}, "run_times": ["r²SCAN relaxation of the perfect crystal, in the DFT code (1 atoms): 10 s on 8 vCPUs (AMD EPYC).", "r²SCAN single points of the perfect crystal, in the DFT code (9 atoms): 92 s on 8 vCPUs (AMD EPYC).", "r²SCAN relaxations and single points along a slip, in the DFT code (9 atoms): 544 s on 16 vCPUs (AMD EPYC).", "a search of a guest's sites and forms on the learned potential PET-MAD (108 atoms): 43 s on 16 vCPUs (AMD EPYC).", "r²SCAN runs of the wide cell without a guest, in the DFT code, 2 runs (108 atoms): 412 to 439 s each on 16 vCPUs (AMD EPYC, Intel Xeon).", "r²SCAN relaxation and single point of a guest at one site, in the DFT code, 5 runs (108 atoms): 1,160 to 2,334 s each on 16 vCPUs (AMD EPYC, Intel Xeon, Intel Xeon 6975P-C).", "PBEsol search for the perfect crystal's volume, in the DFT code (1 atoms): 4 s on 8 vCPUs (AMD EPYC).", "PBEsol single points on r²SCAN's structures, in the DFT code, 3 runs (108 atoms): 466 to 569 s each on 16 vCPUs (AMD EPYC, AMD EPYC 9755).", "RPBE search for the perfect crystal's volume, in the DFT code (1 atoms): 4 s on 8 vCPUs (AMD EPYC).", "RPBE single points on r²SCAN's structures, in the DFT code, 3 runs (108 atoms): 499 to 565 s each on 16 vCPUs (AMD EPYC, Intel Xeon)."]}